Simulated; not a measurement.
{"title": "Diffusion of F through ZrN, as an interstitial", "series": ["F in conducting nitrides, between the sites", "Light impurities in ZrN, between the sites"], "method": "Plane-wave PAW DFT in VASP 6.6.1, in a neutral periodic cell of the ideal crystal, of fixed size, with no spin–orbit coupling. The supercells have no spin, though PBEsol tested the guest's main structures for a moment. The learned potentials PET-OMat-S 1.0 and PET-MAD-S 1.6 proposed structures and shaped the optimiser's steps, and give none of the values. r²SCAN relaxed them with quicker settings: a coarse 2×2×2 k-mesh, a smearing of 0.2 eV, a cutoff of 400 eV, and softer PAW datasets, some with fewer semicore shells. Those also gave the guest's force constants, by central differences with the host held still. Its final energies are single points at 500 eV, with the recommended or harder datasets, on a 6×6×6 mesh in the coarse mesh's density (Harris's energy), extrapolated from a smearing of 0.1 eV to none. For those each structure was given any symmetry that it had within 0.1 Å, and stretched to those datasets' lattice, which was relaxed at 800 eV. r²SCAN+rVV10, PBEsol and RPBE gave single points at those structures on the coarse mesh, stretched to each one's own lattice (for r²SCAN+rVV10 only to first order, by the pressure), and take r²SCAN's correction for the mesh and its force constants. Each relaxed its own gases and elements.", "search": "Between them the potentials found 12 forms and tried 64 paths. r²SCAN's runs on those that could matter numbered 11 for single points, 1 for relaxations and 1 for searches for saddles. Each new saddle that converged was followed down to its ends. Twenty random cases were searched again, harder and from another seed but with the same potentials. They gave no path that was over 0.02 eV (1%) lower. The guest may push out a host atom that stays near, but the crystal has no other defect. In a real film, grain boundaries are often much faster than the lattice.", "definitions": "A migration barrier is the highest saddle of the lowest path found on which the guest can travel without end in those directions, over its lowest form. Directions are on the conventional cell's three axes. The diffusivity is a lone interstitial's, from harmonic transition-state theory for each hop found, summed over the crystal's network of them. It counts only the guest's own vibrations, and leaves out the host's, tunnelling, recrossing, expansion, melting and changes of phase. The theory fails where a barrier is under a few kT, and an error of 0.1 eV is 0.75 decades at 400 °C. The activation energy and D₀ are those of the tangent to ln D against 1/kT. The permeability is the interstitials' steady flux times a film's thickness, with 1 bar of each named gas on one side and no guest on the other. It assumes a dilute solution, surfaces in equilibrium with the gases, and that no compound of the guest forms, so under a reactive gas it's only a coefficient, to be scaled down to the guest's real activity. A relaxation volume is the defect's swelling of the crystal at a fixed shape: the rise in the cell's pressure times its volume, over the bulk modulus for an even scaling of the perfect crystal. A free crystal's can differ much where the crystal is anisotropic or its atoms shift under pressure, and a small one even in sign. The strain energy is roughly what the even swelling would release, and hasn't been taken off.", "known_errors": "We found no sound measurement for this sort of guest and host, so these values are unchecked. In tests, a still finer mesh moved barriers by up to 0.04 eV (3%) in eight cases, harder datasets at 600 eV by up to 0.01 eV (1%) in six, and a self-consistent density by as much in five. The fine mesh's own correction can be 0.2 eV (about 10%), so the path that the coarse one chose may not be quite the lowest. The cell's size wasn't tested. Relaxation volumes come from the coarse mesh, and were up to 12% off for five interstitials, and probably about 20% for copper's vacancy, though one doubtful test gave 50%. A hop that seemed to lie well under the highest had only one single point, which can miss its top.", "host": {"name": "ZrN", "structure": "rock salt", "space_group": "Fm-3m (225)", "r²SCAN lattice constants, Å": [4.586, 4.586, 4.586], "r²SCAN bulk modulus, under a uniform stretch with no relaxation, GPa": 263, "supercell": "128 sites, about 13 Å or more from their images", "formation energy, eV per atom": {"r²SCAN": -1.94, "r²SCAN+rVV10": -2.03, "PBEsol": -1.94, "RPBE": -1.55}, "r²SCAN mean Bader charges, e": {"Zr": 1.96, "N": -1.96}}, "traps": "In r²SCAN, the N vacancy binds this guest by 2.98 eV. In r²SCAN, the Zr vacancy binds this guest by 1.46 eV. Such traps lower the effective diffusivity, but not the steady permeation by interstitials.", "values": {"migration barrier in all three dimensions, eV": {"static": {"r²SCAN": 1.78, "r²SCAN+rVV10": 1.84, "PBEsol": 1.88, "RPBE": 1.54}, "with zero-point energies": {"r²SCAN": 1.75, "r²SCAN+rVV10": 1.81, "PBEsol": 1.85, "RPBE": 1.52}}, "agreement": "r²SCAN, r²SCAN+rVV10, PBEsol and RPBE put the lowest static barrier from 1.54 to 1.88 eV, a spread of 19% of r²SCAN's value.", "diffusivity": {"log₁₀ D, with D in m²/s": {"100 °C": {"r²SCAN": -30.2, "r²SCAN+rVV10": -31.0, "PBEsol": -31.5, "RPBE": -27.0}, "400 °C": {"r²SCAN": -19.5, "r²SCAN+rVV10": -19.9, "PBEsol": -20.2, "RPBE": -17.7}, "800 °C": {"r²SCAN": -14.5, "r²SCAN+rVV10": -14.8, "PBEsol": -15.0, "RPBE": -13.4}}, "activation energy at 400 °C, eV": {"r²SCAN": 1.78, "r²SCAN+rVV10": 1.84, "PBEsol": 1.88, "RPBE": 1.54}, "log₁₀ D₀ at 400 °C, with D₀ in m²/s": {"r²SCAN": -6.2, "r²SCAN+rVV10": -6.2, "PBEsol": -6.2, "RPBE": -6.2}}, "log₁₀ of the permeability, in atoms m⁻¹ s⁻¹": {"under F₂": {"100 °C": {"r²SCAN": -3.8, "r²SCAN+rVV10": -3.6, "PBEsol": -12.2, "RPBE": -10.5}, "400 °C": {"r²SCAN": 5.9, "r²SCAN+rVV10": 6.0, "PBEsol": 1.2, "RPBE": 2.1}, "800 °C": {"r²SCAN": 10.4, "r²SCAN+rVV10": 10.5, "PBEsol": 7.5, "RPBE": 8.1}}, "under HF and H₂": {"100 °C": {"r²SCAN": -41.2, "r²SCAN+rVV10": -41.0, "PBEsol": -49.3, "RPBE": -46.3}, "400 °C": {"r²SCAN": -15.0, "r²SCAN+rVV10": -14.9, "PBEsol": -19.5, "RPBE": -17.8}, "800 °C": {"r²SCAN": -2.8, "r²SCAN+rVV10": -2.7, "PBEsol": -5.6, "RPBE": -4.5}}}}, "the lowest form, in r²SCAN": {"form": "The guest lies 1.99 Å from the nearest site, which is one of N.", "guest's nearest atoms' distances, Å": {"Zr": [2.1, 2.1, 2.1, 2.1], "N": [2.24, 2.24, 2.24, 2.24]}, "guest's Bader charge, e": -0.82, "guest's Bader volume, Å³": 7.1, "quanta of the guest's vibrations, meV": [66, 66, 66], "relaxation volume, Å³": 11.0, "strain energy of the fixed cell, eV": 0.06, "atoms around the guest (x y z from it, Å)": "Zr -1.21 -1.21 1.21; Zr -1.21 1.21 -1.21; Zr 1.21 -1.21 -1.21; Zr 1.21 1.21 1.21; N -1.29 -1.29 -1.29; N -1.29 1.29 1.29; N 1.29 -1.29 1.29; N 1.29 1.29 -1.29"}, "the highest saddle for travel in all three dimensions, in r²SCAN": {"on a hop in which": "the guest moves 2.29 Å", "form": "The guest lies 1.62 Å from the nearest site, which is one of Zr.", "guest's nearest atoms' distances, Å": {"Zr": [1.98, 1.98], "N": [2.12, 2.12]}, "guest's Bader charge, e": -0.82, "guest's Bader volume, Å³": 8.1, "quanta of the guest's vibrations across the path, meV": [62, 83], "relaxation volume, Å³": 15.0, "strain energy of the fixed cell, eV": 0.12, "atoms around the guest (x y z from it, Å)": "Zr 0.00 -1.40 -1.40; Zr 0.00 1.40 1.40; N 0.00 -1.50 1.50; N 0.00 1.50 -1.50; N -2.25 -1.15 -1.15; N -2.25 1.15 1.15; N 2.25 1.15 1.15; N 2.25 -1.15 -1.15; Zr -2.25 -1.17 1.17; Zr -2.25 1.17 -1.17; Zr 2.25 -1.17 1.17; Zr 2.25 1.17 -1.17"}, "path": {"about": "These hops can be repeated without end, with any steps between forms that differ by under 0.35 Å, which are taken to have no barrier and aren't listed. Energies here are r²SCAN's with the quicker settings, which can be 0.1 eV or more off, over form A, which is the lowest. A form with no energy wasn't fully relaxed in DFT, and its shape may be a learned potential's.", "forms": {"A": {"energy, eV": 0.0, "form": "The guest lies 1.99 Å from the nearest site, which is one of N.", "guest's nearest atoms' distances, Å": {"Zr": [2.1, 2.1, 2.1, 2.1], "N": [2.24, 2.24, 2.24, 2.24]}}}, "hops": [{"from": "A", "to": "A", "in which": "the guest moves 2.29 Å", "top, eV": 1.8}]}, "run_times": ["a perfect crystal, relaxed in r²SCAN in VASP, 3 runs (2 atoms): 53 to 218 s each on 32 vCPUs (AMD EPYC).", "a perfect crystal, relaxed in PBEsol in VASP, 2 runs (2 atoms): 59 to 96 s each on 32 vCPUs (AMD EPYC).", "a perfect crystal, relaxed in RPBE in VASP, 2 runs (2 atoms): 71 to 82 s each on 32 vCPUs (AMD EPYC).", "a perfect crystal, relaxed in r²SCAN+rVV10 in VASP, 2 runs (2 atoms): 97 to 293 s each on 32 vCPUs (AMD EPYC, Intel Xeon).", "a reference gas, relaxed in r²SCAN in VASP, with its vibrations, 4 runs (2 atoms): 197 to 355 s each on 16 vCPUs (AMD EPYC, Intel Xeon).", "a reference gas, relaxed in PBEsol in VASP, with its vibrations, 4 runs (2 atoms): 131 to 195 s each on 16 vCPUs (AMD EPYC, Intel Xeon).", "a reference gas, relaxed in RPBE in VASP, with its vibrations, 4 runs (2 atoms): 90 to 185 s each on 16 vCPUs (AMD EPYC).", "a reference gas, relaxed in r²SCAN+rVV10 in VASP, with its vibrations, 4 runs (2 atoms): 550 to 1,448 s each on 16 vCPUs (AMD EPYC).", "single points in r²SCAN and r²SCAN+rVV10 in VASP, with Bader charges by critic2, and r²SCAN's levels on the fine mesh, 3 runs (128 to 129 atoms): 3,998 to 8,353 s each on 32 vCPUs (AMD EPYC, Intel Xeon).", "a PBEsol single point in VASP, on the coarse mesh, 3 runs (128 to 129 atoms): 996 to 1,195 s each on 16 vCPUs (AMD EPYC, Intel Xeon).", "a RPBE single point in VASP, on the coarse mesh, 3 runs (128 to 129 atoms): 791 to 1,166 s each on 16 vCPUs (AMD EPYC, Intel Xeon).", "a search for forms and paths with the learned potential PET-OMat-S 1.0, which only proposes structures (129 atoms): 582 s on 8 vCPUs (AMD EPYC).", "a search for forms and paths with the learned potential PET-MAD-S 1.6, which only proposes structures (129 atoms): 714 s on 8 vCPUs (AMD EPYC).", "the choice of the next runs, with any further paths from the learned potential PET-OMat-S 1.0, 4 runs: 2 s each on 4 vCPUs (AMD EPYC, Intel Xeon).", "a r²SCAN single point in VASP, to screen a proposed structure, 11 runs (129 atoms): 923 to 1,252 s each on 16 vCPUs (AMD EPYC, Intel Xeon).", "a r²SCAN relaxation in VASP, with the guest's force constants (129 atoms): 4,181 s on 32 vCPUs (AMD EPYC).", "a r²SCAN search for a saddle in VASP, with the guest's force constants and a descent to its ends (129 atoms): 7,182 s on 32 vCPUs (Intel Xeon).", "PBEsol single points in VASP, with and without spin, 2 runs (129 atoms): 2,640 to 3,099 s each on 16 vCPUs (AMD EPYC)."]}